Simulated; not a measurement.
{"series": "Ordered monolayers: R–COOH → RCOO* + H*; bare tetragonal SrTiO₃(001), TiO₂-ended; 4.95 molecules per nm²", "what_changes": "the tail", "about": "These values are gathered from the members' own records, and the series may have further members that aren't given here. A pair of members is compared in the methods that have both. The methods disagree on it if two put it in opposite orders, each by more than any stated margin, and it's otherwise too close to tell if one is within that margin. Signs are counted likewise. A percentage is null where the mean size is within the margin. Agreement between methods doesn't show that they're right.", "quantities": [{"quantity": "the energy of the equation, per molecule, in eV", "methods_and_checks": ["Plane-wave PAW DFT in VASP 6.6.1, at 0 K with no vibrations. rev-vdW-DF2 relaxed the structures, and r²SCAN+rVV10, optB88-vdW and BEEF-vdW are single points on those. These calculations missed our marks against measured monolayers, as their changes of work function are off by 69 to 87%, mostly too negative, and their energies are unchecked. A second, harder search of 55 random layers found a packing over 0.1 eV lower for 3 of them, by up to 0.3 eV (16%). It moved their changes of work function, which depend strongly on the packing, by about 0.14 eV (12%) on average, and by up to 1.6 eV."], "members": [{"member": "R = butyl", "rev-vdW-DF2": -1.98, "r²SCAN+rVV10": -2.19, "optB88-vdW": -2.23, "BEEF-vdW": -1.62}, {"member": "R = phenyl", "rev-vdW-DF2": -2.05, "r²SCAN+rVV10": -2.31, "optB88-vdW": -2.31, "BEEF-vdW": -1.6}, {"member": "R = octyl", "rev-vdW-DF2": -2.33, "r²SCAN+rVV10": -2.57, "optB88-vdW": -2.73, "BEEF-vdW": -1.84}, {"member": "R = dodecyl", "rev-vdW-DF2": -2.66, "r²SCAN+rVV10": -2.9, "optB88-vdW": -3.2, "BEEF-vdW": -2.15}, {"member": "R = octadecyl", "rev-vdW-DF2": -3.2, "r²SCAN+rVV10": -3.44, "optB88-vdW": -3.95, "BEEF-vdW": -2.57}], "agreement": {"margin": 0.1, "all methods": {"on_each_member's_sign": {"agree": 5, "disagree": 0}, "on_each_pair's_order": {"agree": 9, "disagree": 0, "too_close_to_tell": 1}}, "r²SCAN+rVV10 against rev-vdW-DF2": {"on_each_member's_sign": {"agree": 5, "disagree": 0}, "on_each_pair's_order": {"agree": 9, "disagree": 0, "too_close_to_tell": 1}, "mean_difference": -0.238, "mean_absolute_difference_as_percent_of_the_mean_size": 9.7, "mean_absolute_difference_in_changes_between_members_as_percent_of_their_mean_size": 3.3}, "optB88-vdW against rev-vdW-DF2": {"on_each_member's_sign": {"agree": 5, "disagree": 0}, "on_each_pair's_order": {"agree": 9, "disagree": 0, "too_close_to_tell": 1}, "mean_difference": -0.44, "mean_absolute_difference_as_percent_of_the_mean_size": 18.0, "mean_absolute_difference_in_changes_between_members_as_percent_of_their_mean_size": 42.0}, "BEEF-vdW against rev-vdW-DF2": {"on_each_member's_sign": {"agree": 5, "disagree": 0}, "on_each_pair's_order": {"agree": 9, "disagree": 0, "too_close_to_tell": 1}, "mean_difference": 0.488, "mean_absolute_difference_as_percent_of_the_mean_size": 20.0, "mean_absolute_difference_in_changes_between_members_as_percent_of_their_mean_size": 19.7}}}, {"quantity": "the change of work function, in eV", "methods_and_checks": ["Plane-wave PAW DFT in VASP 6.6.1, at 0 K with no vibrations. rev-vdW-DF2 relaxed the structures, and r²SCAN+rVV10, optB88-vdW and BEEF-vdW are single points on those. These calculations missed our marks against measured monolayers, as their changes of work function are off by 69 to 87%, mostly too negative, and their energies are unchecked. A second, harder search of 55 random layers found a packing over 0.1 eV lower for 3 of them, by up to 0.3 eV (16%). It moved their changes of work function, which depend strongly on the packing, by about 0.14 eV (12%) on average, and by up to 1.6 eV."], "members": [{"member": "R = butyl", "rev-vdW-DF2": -0.71, "r²SCAN+rVV10": -0.63, "optB88-vdW": -0.7, "BEEF-vdW": -0.61}, {"member": "R = phenyl", "rev-vdW-DF2": -1.13, "r²SCAN+rVV10": -1.05, "optB88-vdW": -1.13, "BEEF-vdW": -1.05}, {"member": "R = octyl", "rev-vdW-DF2": -0.76, "r²SCAN+rVV10": -0.67, "optB88-vdW": -0.74, "BEEF-vdW": -0.66}, {"member": "R = dodecyl", "rev-vdW-DF2": -0.85, "r²SCAN+rVV10": -0.77, "optB88-vdW": -0.83, "BEEF-vdW": -0.75}, {"member": "R = octadecyl", "rev-vdW-DF2": -0.79, "r²SCAN+rVV10": -0.71, "optB88-vdW": -0.77, "BEEF-vdW": -0.68}], "agreement": {"margin": 0.3, "all methods": {"on_each_member's_sign": {"agree": 5, "disagree": 0}, "on_each_pair's_order": {"agree": 3, "disagree": 0, "too_close_to_tell": 7}}, "r²SCAN+rVV10 against rev-vdW-DF2": {"on_each_member's_sign": {"agree": 5, "disagree": 0}, "on_each_pair's_order": {"agree": 3, "disagree": 0, "too_close_to_tell": 7}, "mean_difference": 0.082, "mean_absolute_difference_as_percent_of_the_mean_size": 9.7, "mean_absolute_difference_in_changes_between_members_as_percent_of_their_mean_size": null}, "optB88-vdW against rev-vdW-DF2": {"on_each_member's_sign": {"agree": 5, "disagree": 0}, "on_each_pair's_order": {"agree": 3, "disagree": 0, "too_close_to_tell": 7}, "mean_difference": 0.014, "mean_absolute_difference_as_percent_of_the_mean_size": 1.7, "mean_absolute_difference_in_changes_between_members_as_percent_of_their_mean_size": null}, "BEEF-vdW against rev-vdW-DF2": {"on_each_member's_sign": {"agree": 5, "disagree": 0}, "on_each_pair's_order": {"agree": 3, "disagree": 0, "too_close_to_tell": 7}, "mean_difference": 0.098, "mean_absolute_difference_as_percent_of_the_mean_size": 11.6, "mean_absolute_difference_in_changes_between_members_as_percent_of_their_mean_size": null}}}]}